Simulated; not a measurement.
{"formula": "Cm2O2(SO4)", "space_group": "C2/c", "property": "magnetic ordering temperature, exchange couplings and magnons", "method": {"name": "r²SCAN fit to collinear orders' energies, with a classical Monte Carlo", "program": "The DFT code and UppASD 6.0.2", "known_error": "Our tests had too few crystals with such spins to give its error."}, "notes": ["These values belong to the calculated collinear order, which may well not be the real one, and another order would have others.", "The couplings are from the energies of collinear orders, with the relaxed crystal held. 13 runs were made, in cells of up to 36 atoms. The k-meshes have 18 to 36 points.", "The Curie–Weiss temperature is much rougher than an ordering temperature, and can have the wrong sign where couplings compete.", "With the same couplings, quantum spins S would have mean-field and Curie–Weiss temperatures (S + 1)/S times as large as these classical ones.", "The remaining notes are on the crystal's structure and ground state.", "Rough estimates, from structures that learned potentials relaxed, put some other structures of this formula higher, and DFT didn't calculate them.", "Nearly all the compounds of Cm from which the hull is built are copies of like elements' compounds, so a missing competing phase is likelier than usual.", "The gap in r²SCAN is typically 20 to 30% too narrow, by our tests.", "With spin–orbit coupling a gap in r²SCAN is usually too narrow, so it needn't be nearer the real one than the gap without.", "r²SCAN can choose the wrong magnetic order, or give one to a crystal that really has none."], "caution": "Some of these results are doubtful; see the notes after them.", "values": {"neel_temperature_K": null}, "structure": {"cell": {"a": 13.965, "b": 4.213, "c": 8.183, "beta": 107.29}, "sites": [["Cm", "8f", 0.1684, 0.007, 0.0839], ["S", "4e", 0, 0.4434, 0.25], ["O", "8f", 0.0011, 0.2357, 0.3976], ["O", "8f", 0.0914, 0.3606, 0.7946], ["O", "8f", 0.2464, 0.485, 0.6231]], "relaxed_in": "r²SCAN", "starting_structure": "a guess, made by putting other elements into another crystal's structure, with its cell estimated from like compounds, by learned potentials and a fit to DFT's volumes"}, "ground_state": {"method": "r²SCAN", "program": "dft", "energy_above_hull_meV_per_atom": 0, "magnetic_order": "antiferromagnetic"}, "notes_on_the_results": {"notes": ["Because of the f moments of Cm, none of the figures below is given as a value.", "They are fitted to E = −Σ J e·e over pairs of unit vectors, so a positive J favours parallel spins. There are 7 couplings, out to 5.8 Å, which take in those of longer bonds. The fit misses the energies by 0.01 meV per spin, where those energies span 24 meV per spin. The spins are Cm 7.0 μB, by the orders' net moments. Spin–orbit coupling is left out, and the functional describes the f moments of Cm badly, so what follows may be far from the truth.", "The chief couplings in meV, each with the first atom's number of such neighbours and how their spins lie: Cm–Cm −5.89 (1 at 3.62 Å, opposed), −6.17 (2 at 3.65 Å, opposed), −5.94 (1 at 3.69 Å, opposed), −1.28 (2 at 4.09 Å, parallel), −1.12 (2 at 4.21 Å, parallel), +0.09 (1 at 4.49 Å, opposed), −0.08 (2 at 5.83 Å, parallel).", "All of one atom's couplings add up to: Cm +19.1 meV. In such a sum each counts as positive where it favours this order. In the model, parallel spins lie 24 meV per spin above this order, with the structure held.", "Cooled in UppASD, the model ends in another collinear order, 0.09 meV per spin below this order. That gain is 1.0% of the cooled state's energy. In that state the Cm–Cm pairs at 4.49 Å that are opposed in this order have a mean cosine of +1.00.", "In a classical Monte Carlo (UppASD) the cooled state orders at 31 K, against 75 K in mean field. That state isn't the collinear order that was calculated, but is nearly level with it and has no net moment either. The Curie–Weiss temperature is −112 K for these classical spins."]}, "run_times": {"this_property": ["r²SCAN single point, 4 runs (18 atoms, 36 k-points, spin-polarised): 48 to 68 s each on 4 vCPUs (Intel Xeon), summing to 3.9 min.", "r²SCAN single point, 9 runs (36 atoms, 18 k-points, spin-polarised): 21 to 80 s each on 16 vCPUs (Intel Xeon), summing to 5.5 min.", "UppASD, classical Heisenberg Monte Carlo temperature scan with the model's ground state (4 spins and 22 couplings per cell, supercells of some thousands of spins): 67 s on 16 vCPUs (AMD EPYC).", "Together these used 2.0 vCPU-hours."]}}